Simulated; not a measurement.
{"series": "Single impacts of Ar at 75 eV on fluorinated monoclinic HfO₂(-111), with 18.3 F per nm², along the normal", "what_changes": "the aim", "about": "These values are gathered from the members' own records, and the series may have further members that aren't given here. A pair of members is compared in the methods that have both. The methods disagree on it if two put it in opposite orders, each by more than any stated margin, and it's otherwise too close to tell if one is within that margin. Signs are counted likewise. A percentage is null where the mean size is within the margin. Agreement between methods doesn't show that they're right.", "quantities": [{"quantity": "the share of its energy that the projectile takes away, in %", "methods_and_checks": ["Each value is from one trajectory of a neutral atom into a slab at rest, by Born–Oppenheimer dynamics in VASP in the functional that is named. It hasn't been checked against measurements. The periodic cells are small, which can change what leaves and the damage. Such cells were tested against much larger ones with Ar, on a learned potential. Where either cell lost an atom off its top, both lost as many in about 70%. The counts of broken bonds differed by 28% of their mean. Bonds are judged by distance."], "members": [{"member": "a point 0.1 Å from the highest Hf atom", "note": "In r²SCAN: The Ar is reflected, and keeps 17.08 eV (22.8% of its energy). Knocked off the top: F. Once relaxed, atoms of the slab that have moved by over 1 Å: 4 F (the deepest began 0.7 Å beneath the host's top), of which 2 took a like atom's place. The furthest move is 2.60 Å. Bonds between its remaining atoms that are broken: 5 Hf–F and 2 Hf–O. New ones: 6 Hf–F and 1 Hf–O (2.08 to 2.47 Å).", "r²SCAN": 22.8}, {"member": "a point 0.1 Å from the highest atom, which is F", "note": "In r²SCAN: The Ar is reflected, and keeps 0.19 eV (0.3% of its energy). Knocked off the top: F. Once relaxed, atoms of the slab that have moved by over 1 Å: 3 Hf, 1 O and 8 F (the deepest began 1.1 Å beneath the host's top), of which 2 took a like atom's place. The furthest move is 4.85 Å. Bonds between its remaining atoms that are broken: 14 Hf–F and 6 Hf–O. New ones: 7 Hf–F and 4 Hf–O (1.89 to 2.77 Å). Its own record lists a doubt.", "r²SCAN": 0.3, "PBEsol": 0.7}, {"member": "a point 0.1 Å from the middle of the widest gap between the top atoms", "note": "In r²SCAN: The Ar is reflected, and keeps 18.15 eV (24.2% of its energy). Knocked clear, but too slow to get away: F. Once relaxed, atoms of the slab that have moved by over 1 Å: 1 O and 8 F (the deepest began 1.4 Å beneath the host's top), of which 4 took a like atom's place. The furthest move is 3.28 Å. Bonds between its remaining atoms that are broken: 11 Hf–F and 2 Hf–O. New ones: 8 Hf–F and 2 Hf–O (2.03 to 2.70 Å). Its own record lists a doubt.", "r²SCAN": 24.2}, {"member": "point 1 of an evenly scattered sequence", "note": "In r²SCAN: The Ar hasn't left by the end, when it's 2.9 Å above the host's top, with 0.1 eV of kinetic energy. Once relaxed it lies 3.0 Å above the host's top, 3.32 Å from the nearest F. Knocked off the top: HfF₄. Once relaxed, atoms of the slab that have moved by over 1 Å: 1 Hf, 1 O and 7 F (the deepest began 1.4 Å beneath the host's top), of which 3 took a like atom's place. The furthest move is 2.73 Å. Bonds between its remaining atoms that are broken: 6 Hf–F and 1 Hf–O. New ones: 5 Hf–F and 3 Hf–O (2.06 to 2.56 Å). Its own record lists a doubt."}]}, {"quantity": "the projectile's greatest depth beneath the host's highest atom, in Å", "methods_and_checks": ["Each value is from one trajectory of a neutral atom into a slab at rest, by Born–Oppenheimer dynamics in VASP in the functional that is named. It hasn't been checked against measurements."], "members": [{"member": "a point 0.1 Å from the highest Hf atom", "r²SCAN": -1.37}, {"member": "a point 0.1 Å from the highest atom, which is F", "note": "Its own record lists a doubt.", "r²SCAN": -2.11, "PBEsol": -2.15}, {"member": "a point 0.1 Å from the middle of the widest gap between the top atoms", "note": "Its own record lists a doubt.", "r²SCAN": -0.65}, {"member": "point 1 of an evenly scattered sequence", "note": "Its own record lists a doubt.", "r²SCAN": 2.17}]}, {"quantity": "the greatest kinetic energy of any of the slab's atoms, in eV", "methods_and_checks": ["Each value is from one trajectory of a neutral atom into a slab at rest, by Born–Oppenheimer dynamics in VASP in the functional that is named. It hasn't been checked against measurements."], "members": [{"member": "a point 0.1 Å from the highest Hf atom", "r²SCAN": 36.66}, {"member": "a point 0.1 Å from the highest atom, which is F", "note": "Its own record lists a doubt.", "r²SCAN": 44.8, "PBEsol": 43.9}, {"member": "a point 0.1 Å from the middle of the widest gap between the top atoms", "note": "Its own record lists a doubt.", "r²SCAN": 27.76}, {"member": "point 1 of an evenly scattered sequence", "note": "Its own record lists a doubt.", "r²SCAN": 17.85}]}, {"quantity": "the potential energy at the step with the greatest force on the projectile, in eV", "methods_and_checks": ["Single points in VASP on structures from one r²SCAN trajectory for each member, counted from the slab at rest and the projectile far away. All the methods share those structures, and what an impact leaves is partly chance, so their agreement doesn't make a jump between members a trend. No such energy has been checked against a measurement."], "members": [{"member": "a point 0.1 Å from the highest Hf atom", "r²SCAN": 22.4, "r²SCAN+rVV10": 22.23, "PBEsol": 21.35, "RPBE": 22.68}, {"member": "a point 0.1 Å from the highest atom, which is F", "note": "Its own record lists a doubt.", "r²SCAN": 32.49, "r²SCAN+rVV10": 32.31, "PBEsol": 31.25, "RPBE": 32.91}, {"member": "a point 0.1 Å from the middle of the widest gap between the top atoms", "note": "Its own record lists a doubt.", "r²SCAN": 54.44, "r²SCAN+rVV10": 54.22, "PBEsol": 53.02, "RPBE": 55.4, "HSE06": 54.27}, {"member": "point 1 of an evenly scattered sequence", "note": "Its own record lists a doubt.", "r²SCAN": 25.4, "r²SCAN+rVV10": 25.14, "PBEsol": 24.07, "RPBE": 26.55}], "agreement": {"margin": 0.2, "all methods": {"on_each_member's_sign": {"agree": 4, "disagree": 0}, "on_each_pair's_order": {"agree": 6, "disagree": 0}}, "r²SCAN+rVV10 against r²SCAN": {"on_each_member's_sign": {"agree": 4, "disagree": 0}, "on_each_pair's_order": {"agree": 6, "disagree": 0}, "mean_difference": -0.207, "mean_absolute_difference_as_percent_of_the_mean_size": 0.6, "mean_absolute_difference_in_changes_between_members_as_percent_of_their_mean_size": 0.3}, "PBEsol against r²SCAN": {"on_each_member's_sign": {"agree": 4, "disagree": 0}, "on_each_pair's_order": {"agree": 6, "disagree": 0}, "mean_difference": -1.26, "mean_absolute_difference_as_percent_of_the_mean_size": 3.7, "mean_absolute_difference_in_changes_between_members_as_percent_of_their_mean_size": 1.2}, "RPBE against r²SCAN": {"on_each_member's_sign": {"agree": 4, "disagree": 0}, "on_each_pair's_order": {"agree": 6, "disagree": 0}, "mean_difference": 0.702, "mean_absolute_difference_as_percent_of_the_mean_size": 2.1, "mean_absolute_difference_in_changes_between_members_as_percent_of_their_mean_size": 3.1}}}, {"quantity": "the lasting energy of the relaxed slab and of all that left it, in eV", "methods_and_checks": ["Single points in VASP on structures from one r²SCAN trajectory for each member, counted from the slab at rest and the projectile far away. All the methods share those structures, and what an impact leaves is partly chance, so their agreement doesn't make a jump between members a trend. No such energy has been checked against a measurement. The periodic cells are small, which can change what leaves and the damage. Such cells were tested against much larger ones with Ar, on a learned potential. Where either cell lost an atom off its top, both lost as many in about 70%. The counts of broken bonds differed by 28% of their mean. Bonds are judged by distance."], "members": [{"member": "a point 0.1 Å from the highest Hf atom", "r²SCAN": 7.66, "r²SCAN+rVV10": 7.77, "PBEsol": 7.79, "RPBE": 6.93}, {"member": "a point 0.1 Å from the highest atom, which is F", "note": "Its own record lists a doubt.", "r²SCAN": 8.16, "r²SCAN+rVV10": 8.78, "PBEsol": 8.19, "RPBE": 5.35}, {"member": "a point 0.1 Å from the middle of the widest gap between the top atoms", "note": "It's left out, since something that couldn't get away along the normal was taken out. Its own record lists a doubt."}, {"member": "point 1 of an evenly scattered sequence", "note": "Its own record lists a doubt.", "r²SCAN": 3.09, "r²SCAN+rVV10": 3.75, "PBEsol": 2.58, "RPBE": 0.35}], "agreement": {"margin": 0.3, "all methods": {"on_each_member's_sign": {"agree": 3, "disagree": 0}, "on_each_pair's_order": {"agree": 2, "disagree": 1}}, "r²SCAN+rVV10 against r²SCAN": {"on_each_member's_sign": {"agree": 3, "disagree": 0}, "on_each_pair's_order": {"agree": 3, "disagree": 0}, "mean_difference": 0.463, "mean_absolute_difference_as_percent_of_the_mean_size": 7.4, "mean_absolute_difference_in_changes_between_members_as_percent_of_their_mean_size": 10.8}, "PBEsol against r²SCAN": {"on_each_member's_sign": {"agree": 3, "disagree": 0}, "on_each_pair's_order": {"agree": 3, "disagree": 0}, "mean_difference": -0.117, "mean_absolute_difference_as_percent_of_the_mean_size": 3.5, "mean_absolute_difference_in_changes_between_members_as_percent_of_their_mean_size": 12.6}, "RPBE against r²SCAN": {"on_each_member's_sign": {"agree": 3, "disagree": 0}, "on_each_pair's_order": {"agree": 2, "disagree": 1}, "mean_difference": -2.09, "mean_absolute_difference_as_percent_of_the_mean_size": 33.2, "mean_absolute_difference_in_changes_between_members_as_percent_of_their_mean_size": 41.0}}}]}